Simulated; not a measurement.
{"formula": "La3Y13O24", "space_group": "P1", "property": "Bader charges", "method": {"name": "r²SCAN, with Bader's analysis of the density", "program": "our DFT code", "known_error": "In our tests on over 100 crystals, our DFT code's and VASP's mean charges of an element differed by 0.01 e in the median, and by about 0.3 e at most, in perchlorates, where our DFT code's match a calculation with all the electrons."}, "notes": ["Sites are numbered by element in the order of the structure's list, and are given only where an element's atoms differ by 0.05 e or more.", "A Bader charge is not an oxidation state: in a salt it's usually smaller, and in an alloy it also counts how the atoms share the space.", "Our own script averages the atoms' charges, and gives any maximum of the density on a bond between two like atoms of a non-metal or metalloid to those atoms.", "The remaining notes are on the crystal's structure and ground state.", "The gap in r²SCAN is typically 20 to 30% too narrow, by our tests."], "structure": {"cell": {"a": 9.263, "b": 9.329, "c": 9.332, "alpha": 109.59, "beta": 109.28, "gamma": 109.35}, "sites": [["La", "1a", 0, 0, 0], ["La", "1a", 0.0277, 0.2178, 0.7434], ["La", "1a", 0.8031, 0.5248, 0.7754], ["Y", "1a", 0.0298, 0.7141, 0.2499], ["Y", "1a", 0.0654, 0.5035, 0.5595], ["Y", "1a", 0.251, 0.4723, 0.2846], ["Y", "1a", 0.2784, 0.2477, 0.5244], ["Y", "1a", 0.2828, 0.7508, 0.0289], ["Y", "1a", 0.315, 0.0319, 0.7738], ["Y", "1a", 0.4907, 0.9922, 0.4887], ["Y", "1a", 0.5254, 0.7843, 0.8089], ["Y", "1a", 0.5292, 0.2795, 0.3062], ["Y", "1a", 0.5603, 0.4986, 0.061], ["Y", "1a", 0.7414, 0.9621, 0.2731], ["Y", "1a", 0.7752, 0.7443, 0.5192], ["Y", "1a", 0.777, 0.2506, 0.036], ["O", "1a", 0.0053, 0.2168, 0.4729], ["O", "1a", 0.0113, 0.491, 0.3025], ["O", "1a", 0.0199, 0.2714, 0.0092], ["O", "1a", 0.0481, 0.9669, 0.7537], ["O", "1a", 0.0521, 0.4916, 0.7968], ["O", "1a", 0.0568, 0.7879, 0.05], ["O", "1a", 0.2348, 0.9761, 0.4935], ["O", "1a", 0.2585, 0.221, 0.2672], ["O", "1a", 0.2725, 0.7852, 0.7898], ["O", "1a", 0.2908, 0.716, 0.2663], ["O", "1a", 0.3218, 0.2912, 0.7936], ["O", "1a", 0.3216, 0.5208, 0.5624], ["O", "1a", 0.5067, 0.7047, 0.0151], ["O", "1a", 0.5075, 0.5187, 0.2849], ["O", "1a", 0.5156, 0.0172, 0.2525], ["O", "1a", 0.5337, 0.2354, 0.0565], ["O", "1a", 0.5392, 0.2655, 0.5557], ["O", "1a", 0.5539, 0.0152, 0.757], ["O", "1a", 0.7268, 0.7386, 0.744], ["O", "1a", 0.7357, 0.9749, 0.5239], ["O", "1a", 0.7688, 0.4758, 0.9984], ["O", "1a", 0.7748, 0.0185, 0.0664], ["O", "1a", 0.8069, 0.5049, 0.5045], ["O", "1a", 0.8188, 0.7588, 0.2952]], "relaxed_in": "r²SCAN", "starting_structure": "a guess, made by putting other elements into another crystal's structure, and relaxing or resizing it with learned potentials"}, "values": {"mean_charges_e": {"La": 2.09, "Y": 2.21, "O": -1.46}, "charges_of_unlike_sites_e": {"O1": -1.46, "O2": -1.47, "O3": -1.43, "O4": -1.44, "O5": -1.43, "O6": -1.43, "O7": -1.48, "O8": -1.45, "O9": -1.48, "O10": -1.48, "O11": -1.45, "O12": -1.48, "O13": -1.48, "O14": -1.48, "O15": -1.48, "O16": -1.48, "O17": -1.45, "O18": -1.48, "O19": -1.43, "O20": -1.45, "O21": -1.45, "O22": -1.45, "O23": -1.46, "O24": -1.48}, "mean_basin_volumes_Å3": {"La": 19.3, "Y": 13.1, "O": 16.4}}, "ground_state": {"method": "r²SCAN", "program": "our DFT code", "energy_above_hull_meV_per_atom": 16, "magnetic_order": "none"}, "run_times": {"this_property": ["Our DFT code, r²SCAN single point with Bader charges (40 atoms, 4×4×4 k-mesh): 53 s on 16 vCPUs (AMD EPYC)."]}}